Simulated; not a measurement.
{"formula": "CaTa2O3(PO4)2", "space_group": "C2/c", "property": "infrared spectrum", "method": {"name": "r²SCAN, from the harmonic vibrations at Γ and the Born charges", "program": "dft", "known_error": "In our tests of r²SCAN on 200 measured infrared and Raman lines of 41 crystals, half of the frequencies were within 1.6% and nine in ten within 7%, soft ones worst, but no intensity was compared with a measurement."}, "notes": ["By symmetry, the optical modes are 23Ag + 25Bg, seen in Raman spectra alone; and 22Au + 23Bu, seen in infrared spectra alone.", "Only a few kinds of bond are examined in naming a mode's motion, so it may also stretch others.", "The lines are at their harmonic, transverse frequencies. Stability away from Γ wasn't calculated. Intensities are areas, averaged over directions and for a mole of the formula as it's written. A relative one has the largest as 100, and is null where symmetry forbids the line. Brackets give the direction of the field that is absorbed. Only the main shares of the kinetic energy are given.", "The values leave out spin–orbit coupling.", "The remaining notes are on the crystal's structure and ground state.", "In a wide-gap oxide of Ti, V, Nb, Ta, Mo or W, the gap in r²SCAN is typically 0 to 15% below the measured edge of absorption, by our tests."], "caution": "Some of these results are doubtful; see the notes after them.", "structure": {"cell": {"a": 14.969, "b": 10.793, "c": 5.225, "beta": 93.75}, "sites": [["Ca", "4e", 0, 0.1057, 0.25], ["Ta", "8f", 0.1245, 0.3795, 0.2329], ["P", "8f", 0.1482, 0.1671, 0.7431], ["O", "4e", 0, 0.3319, 0.25], ["O", "8f", 0.0841, 0.0689, 0.6352], ["O", "8f", 0.1117, 0.4756, 0.9268], ["O", "8f", 0.1199, 0.2154, 0.0045], ["O", "8f", 0.1502, 0.2743, 0.5491], ["O", "8f", 0.244, 0.1149, 0.7868]], "relaxed_in": "r²SCAN", "starting_structure": "a guess, made by putting other elements into another crystal's structure, and relaxing or resizing it with learned potentials"}, "values": {"infrared_active_lines": 45, "strongest_line_cm-1": 830, "its_intensity_km_per_mol": 3426, "total_intensity_km_per_mol": 22959, "highest_polar_longitudinal_frequency_cm-1": 1214, "lines": [{"frequency_cm-1": 62, "symmetry": "Ag", "relative_intensity": null, "raman_active": true, "kinetic_energy": "Ta 73%, O 23%"}, {"frequency_cm-1": 66, "symmetry": "Bg", "relative_intensity": null, "raman_active": true, "kinetic_energy": "O 50%, Ta 40%"}, {"frequency_cm-1": 77, "symmetry": "Bg", "relative_intensity": null, "raman_active": true, "kinetic_energy": "O 67%, Ta 18%"}, {"frequency_cm-1": 94, "symmetry": "Bu (⊥ b)", "relative_intensity": 1, "raman_active": false, "kinetic_energy": "O 37%, Ca 36%, Ta 22%"}, {"frequency_cm-1": 112, "symmetry": "Ag", "relative_intensity": null, "raman_active": true, "kinetic_energy": "O 63%, Ta 25%"}, {"frequency_cm-1": 114, "symmetry": "Bg", "relative_intensity": null, "raman_active": true, "kinetic_energy": "O 45%, Ta 34%, Ca 20%"}, {"frequency_cm-1": 122, "symmetry": "Bg", "relative_intensity": null, "raman_active": true, "kinetic_energy": "Ta 51%, O 39%"}, {"frequency_cm-1": 124, "symmetry": "Bu (⊥ b)", "relative_intensity": 2, "raman_active": false, "kinetic_energy": "O 47%, Ta 27%"}, {"frequency_cm-1": 125, "symmetry": "Au (∥ b)", "relative_intensity": 3, "raman_active": false, "kinetic_energy": "O 49%, Ta 37%"}, {"frequency_cm-1": 142, "symmetry": "Ag", "relative_intensity": null, "raman_active": true, "kinetic_energy": "O 70%, Ta 18%"}, {"frequency_cm-1": 146, "symmetry": "Au (∥ b)", "relative_intensity": 0, "raman_active": false, "kinetic_energy": "O 46%, Ta 38%"}, {"frequency_cm-1": 148, "symmetry": "Ag", "relative_intensity": null, "raman_active": true, "kinetic_energy": "O 76%"}, {"frequency_cm-1": 155, "symmetry": "Bg", "relative_intensity": null, "raman_active": true, "kinetic_energy": "O 56%, Ta 33%"}, {"frequency_cm-1": 162, "symmetry": "Bu (⊥ b)", "relative_intensity": 4, "raman_active": false, "kinetic_energy": "O 71%, Ca 15%", "motion": "turns PO₄ groups"}, {"frequency_cm-1": 169, "symmetry": "Bg", "relative_intensity": null, "raman_active": true, "kinetic_energy": "Ca 43%, O 32%, Ta 18%"}, {"frequency_cm-1": 174, "symmetry": "Ag", "relative_intensity": null, "raman_active": true, "kinetic_energy": "O 75%, Ta 19%", "motion": "turns PO₄ groups"}, {"frequency_cm-1": 179, "symmetry": "Au (∥ b)", "relative_intensity": 0, "raman_active": false, "kinetic_energy": "O 65%, Ta 24%"}, {"frequency_cm-1": 180, "symmetry": "Ag", "relative_intensity": null, "raman_active": true, "kinetic_energy": "Ta 53%, O 45%"}, {"frequency_cm-1": 183, "symmetry": "Bu (⊥ b)", "relative_intensity": 2, "raman_active": false, "kinetic_energy": "O 58%, Ca 39%"}, {"frequency_cm-1": 192, "symmetry": "Bu (⊥ b)", "relative_intensity": 27, "raman_active": false, "kinetic_energy": "O 46%, Ta 34%, Ca 16%"}, {"frequency_cm-1": 204, "symmetry": "Bg", "relative_intensity": null, "raman_active": true, "kinetic_energy": "Ca 51%, O 37%"}, {"frequency_cm-1": 208, "symmetry": "Au (∥ b)", "relative_intensity": 4, "raman_active": false, "kinetic_energy": "O 66%"}, {"frequency_cm-1": 209, "symmetry": "Bg", "relative_intensity": null, "raman_active": true, "kinetic_energy": "Ta 49%, O 39%"}, {"frequency_cm-1": 216, "symmetry": "Bu (⊥ b)", "relative_intensity": 27, "raman_active": false, "kinetic_energy": "O 71%, Ta 18%"}, {"frequency_cm-1": 217, "symmetry": "Au (∥ b)", "relative_intensity": 8, "raman_active": false, "kinetic_energy": "Ca 59%, O 28%"}, {"frequency_cm-1": 227, "symmetry": "Bu (⊥ b)", "relative_intensity": 15, "raman_active": false, "kinetic_energy": "O 83%"}, {"frequency_cm-1": 235, "symmetry": "Bg", "relative_intensity": null, "raman_active": true, "kinetic_energy": "O 77%"}, {"frequency_cm-1": 237, "symmetry": "Au (∥ b)", "relative_intensity": 0, "raman_active": false, "kinetic_energy": "O 56%, Ta 40%"}, {"frequency_cm-1": 238, "symmetry": "Ag", "relative_intensity": null, "raman_active": true, "kinetic_energy": "O 49%, Ca 35%"}, {"frequency_cm-1": 239, "symmetry": "Bu (⊥ b)", "relative_intensity": 2, "raman_active": false, "kinetic_energy": "O 84%"}, {"frequency_cm-1": 247, "symmetry": "Bg", "relative_intensity": null, "raman_active": true, "kinetic_energy": "O 71%, Ca 20%"}, {"frequency_cm-1": 248, "symmetry": "Au (∥ b)", "relative_intensity": 21, "raman_active": false, "kinetic_energy": "O 71%, Ta 21%"}, {"frequency_cm-1": 256, "symmetry": "Ag", "relative_intensity": null, "raman_active": true, "kinetic_energy": "O 53%, Ca 38%"}, {"frequency_cm-1": 275, "symmetry": "Ag", "relative_intensity": null, "raman_active": true, "kinetic_energy": "O 82%"}, {"frequency_cm-1": 277, "symmetry": "Au (∥ b)", "relative_intensity": 2, "raman_active": false, "kinetic_energy": "O 92%", "motion": "turns PO₄ groups"}, {"frequency_cm-1": 277, "symmetry": "Bu (⊥ b)", "relative_intensity": 20, "raman_active": false, "kinetic_energy": "O 61%, Ca 31%"}, {"frequency_cm-1": 288, "symmetry": "Bg", "relative_intensity": null, "raman_active": true, "kinetic_energy": "O 63%"}, {"frequency_cm-1": 290, "symmetry": "Au (∥ b)", "relative_intensity": 1, "raman_active": false, "kinetic_energy": "O 89%"}, {"frequency_cm-1": 297, "symmetry": "Ag", "relative_intensity": null, "raman_active": true, "kinetic_energy": "O 52%, Ta 30%"}, {"frequency_cm-1": 305, "symmetry": "Bg", "relative_intensity": null, "raman_active": true, "kinetic_energy": "O 75%"}, {"frequency_cm-1": 309, "symmetry": "Au (∥ b)", "relative_intensity": 1, "raman_active": false, "kinetic_energy": "O 68%, Ta 22%"}, {"frequency_cm-1": 315, "symmetry": "Bu (⊥ b)", "relative_intensity": 6, "raman_active": false, "kinetic_energy": "O 72%"}, {"frequency_cm-1": 317, "symmetry": "Ag", "relative_intensity": null, "raman_active": true, "kinetic_energy": "O 76%"}, {"frequency_cm-1": 330, "symmetry": "Bu (⊥ b)", "relative_intensity": 0, "raman_active": false, "kinetic_energy": "O 73%, Ta 24%"}, {"frequency_cm-1": 346, "symmetry": "Bg", "relative_intensity": null, "raman_active": true, "kinetic_energy": "O 87%"}, {"frequency_cm-1": 349, "symmetry": "Bu (⊥ b)", "relative_intensity": 18, "raman_active": false, "kinetic_energy": "O 76%, Ta 21%"}, {"frequency_cm-1": 350, "symmetry": "Ag", "relative_intensity": null, "raman_active": true, "kinetic_energy": "O 69%, Ta 25%"}, {"frequency_cm-1": 377, "symmetry": "Au (∥ b)", "relative_intensity": 5, "raman_active": false, "kinetic_energy": "O 93%", "motion": "bends PO₄ groups"}, {"frequency_cm-1": 400, "symmetry": "Bu (⊥ b)", "relative_intensity": 4, "raman_active": false, "kinetic_energy": "O 97%", "motion": "bends PO₄ groups"}, {"frequency_cm-1": 400, "symmetry": "Bg", "relative_intensity": null, "raman_active": true, "kinetic_energy": "O 91%", "motion": "bends PO₄ groups"}, {"frequency_cm-1": 409, "symmetry": "Au (∥ b)", "relative_intensity": 7, "raman_active": false, "kinetic_energy": "O 86%"}, {"frequency_cm-1": 419, "symmetry": "Ag", "relative_intensity": null, "raman_active": true, "kinetic_energy": "O 99%", "motion": "bends PO₄ groups"}, {"frequency_cm-1": 425, "symmetry": "Bu (⊥ b)", "relative_intensity": 1, "raman_active": false, "kinetic_energy": "O 96%", "motion": "bends PO₄ groups"}, {"frequency_cm-1": 440, "symmetry": "Ag", "relative_intensity": null, "raman_active": true, "kinetic_energy": "O 96%", "motion": "bends PO₄ groups"}, {"frequency_cm-1": 440, "symmetry": "Au (∥ b)", "relative_intensity": 0, "raman_active": false, "kinetic_energy": "O 91%", "motion": "bends PO₄ groups"}, {"frequency_cm-1": 447, "symmetry": "Bg", "relative_intensity": null, "raman_active": true, "kinetic_energy": "O 95%"}, {"frequency_cm-1": 451, "symmetry": "Ag", "relative_intensity": null, "raman_active": true, "kinetic_energy": "O 87%"}, {"frequency_cm-1": 453, "symmetry": "Bg", "relative_intensity": null, "raman_active": true, "kinetic_energy": "O 99%", "motion": "bends PO₄ groups"}, {"frequency_cm-1": 458, "symmetry": "Au (∥ b)", "relative_intensity": 2, "raman_active": false, "kinetic_energy": "O 93%"}, {"frequency_cm-1": 541, "symmetry": "Bu (⊥ b)", "relative_intensity": 7, "raman_active": false, "kinetic_energy": "O 67%, P 31%", "motion": "bends PO₄ groups"}, {"frequency_cm-1": 546, "symmetry": "Au (∥ b)", "relative_intensity": 0, "raman_active": false, "kinetic_energy": "O 71%, P 28%", "motion": "bends PO₄ groups"}, {"frequency_cm-1": 556, "symmetry": "Bg", "relative_intensity": null, "raman_active": true, "kinetic_energy": "O 72%, P 26%", "motion": "bends PO₄ groups"}, {"frequency_cm-1": 558, "symmetry": "Ag", "relative_intensity": null, "raman_active": true, "kinetic_energy": "O 71%, P 28%", "motion": "bends PO₄ groups"}, {"frequency_cm-1": 570, "symmetry": "Bu (⊥ b)", "relative_intensity": 0, "raman_active": false, "kinetic_energy": "O 62%, P 36%", "motion": "bends PO₄ groups"}, {"frequency_cm-1": 573, "symmetry": "Bg", "relative_intensity": null, "raman_active": true, "kinetic_energy": "O 59%, P 39%", "motion": "bends PO₄ groups"}, {"frequency_cm-1": 584, "symmetry": "Au (∥ b)", "relative_intensity": 0, "raman_active": false, "kinetic_energy": "O 64%, P 34%", "motion": "bends PO₄ groups"}, {"frequency_cm-1": 591, "symmetry": "Ag", "relative_intensity": null, "raman_active": true, "kinetic_energy": "O 70%, P 27%", "motion": "bends PO₄ groups"}, {"frequency_cm-1": 614, "symmetry": "Bg", "relative_intensity": null, "raman_active": true, "kinetic_energy": "O 68%, P 30%", "motion": "bends PO₄ groups"}, {"frequency_cm-1": 622, "symmetry": "Au (∥ b)", "relative_intensity": 4, "raman_active": false, "kinetic_energy": "O 60%, P 38%", "motion": "bends PO₄ groups"}, {"frequency_cm-1": 626, "symmetry": "Ag", "relative_intensity": null, "raman_active": true, "kinetic_energy": "O 63%, P 34%", "motion": "bends PO₄ groups"}, {"frequency_cm-1": 631, "symmetry": "Bu (⊥ b)", "relative_intensity": 7, "raman_active": false, "kinetic_energy": "O 72%, P 26%", "motion": "bends PO₄ groups"}, {"frequency_cm-1": 649, "symmetry": "Ag", "relative_intensity": null, "raman_active": true, "kinetic_energy": "O 95%", "motion": "stretches Ta–O"}, {"frequency_cm-1": 652, "symmetry": "Bu (⊥ b)", "relative_intensity": 84, "raman_active": false, "kinetic_energy": "O 90%", "motion": "stretches Ta–O"}, {"frequency_cm-1": 659, "symmetry": "Bg", "relative_intensity": null, "raman_active": true, "kinetic_energy": "O 94%", "motion": "stretches Ta–O"}, {"frequency_cm-1": 715, "symmetry": "Bu (⊥ b)", "relative_intensity": 93, "raman_active": false, "kinetic_energy": "O 87%", "motion": "stretches Ta–O"}, {"frequency_cm-1": 830, "symmetry": "Au (∥ b)", "relative_intensity": 100, "raman_active": false, "kinetic_energy": "O 85%", "motion": "stretches Ta–O"}, {"frequency_cm-1": 918, "symmetry": "Bg", "relative_intensity": null, "raman_active": true, "kinetic_energy": "O 91%", "motion": "stretches Ta–O"}, {"frequency_cm-1": 968, "symmetry": "Bg", "relative_intensity": null, "raman_active": true, "kinetic_energy": "O 67%, P 33%", "motion": "stretches P–O antisymmetrically"}, {"frequency_cm-1": 975, "symmetry": "Ag", "relative_intensity": null, "raman_active": true, "kinetic_energy": "O 65%, P 34%", "motion": "stretches P–O antisymmetrically"}, {"frequency_cm-1": 975, "symmetry": "Au (∥ b)", "relative_intensity": 2, "raman_active": false, "kinetic_energy": "O 67%, P 33%", "motion": "stretches P–O antisymmetrically"}, {"frequency_cm-1": 976, "symmetry": "Bu (⊥ b)", "relative_intensity": 65, "raman_active": false, "kinetic_energy": "O 67%, P 33%", "motion": "stretches P–O antisymmetrically"}, {"frequency_cm-1": 979, "symmetry": "Ag", "relative_intensity": null, "raman_active": true, "kinetic_energy": "O 66%, P 34%", "motion": "stretches P–O antisymmetrically"}, {"frequency_cm-1": 980, "symmetry": "Bg", "relative_intensity": null, "raman_active": true, "kinetic_energy": "O 65%, P 35%", "motion": "stretches P–O antisymmetrically"}, {"frequency_cm-1": 1037, "symmetry": "Au (∥ b)", "relative_intensity": 5, "raman_active": false, "kinetic_energy": "O 95%", "motion": "stretches P–O"}, {"frequency_cm-1": 1044, "symmetry": "Bu (⊥ b)", "relative_intensity": 16, "raman_active": false, "kinetic_energy": "O 97%", "motion": "stretches P–O"}, {"frequency_cm-1": 1062, "symmetry": "Ag", "relative_intensity": null, "raman_active": true, "kinetic_energy": "O 96%", "motion": "stretches P–O"}, {"frequency_cm-1": 1068, "symmetry": "Bg", "relative_intensity": null, "raman_active": true, "kinetic_energy": "O 95%", "motion": "stretches P–O"}, {"frequency_cm-1": 1091, "symmetry": "Au (∥ b)", "relative_intensity": 17, "raman_active": false, "kinetic_energy": "O 61%, P 39%", "motion": "stretches P–O antisymmetrically"}, {"frequency_cm-1": 1092, "symmetry": "Bu (⊥ b)", "relative_intensity": 53, "raman_active": false, "kinetic_energy": "O 59%, P 41%", "motion": "stretches P–O antisymmetrically"}, {"frequency_cm-1": 1126, "symmetry": "Bg", "relative_intensity": null, "raman_active": true, "kinetic_energy": "O 67%, P 32%", "motion": "stretches P–O antisymmetrically"}, {"frequency_cm-1": 1131, "symmetry": "Bu (⊥ b)", "relative_intensity": 19, "raman_active": false, "kinetic_energy": "O 71%, P 28%", "motion": "stretches P–O antisymmetrically"}, {"frequency_cm-1": 1134, "symmetry": "Au (∥ b)", "relative_intensity": 15, "raman_active": false, "kinetic_energy": "O 77%, P 22%", "motion": "stretches P–O antisymmetrically"}, {"frequency_cm-1": 1185, "symmetry": "Ag", "relative_intensity": null, "raman_active": true, "kinetic_energy": "O 59%, P 40%", "motion": "stretches P–O antisymmetrically"}]}, "ground_state": {"method": "r²SCAN", "program": "dft", "energy_above_hull_meV_per_atom": 0, "magnetic_order": "none"}, "notes_on_the_results": {"notes": ["The second strongest line, at 715 cm⁻¹, is 93% as strong as the strongest, so a small error could make them change places.", "The Born charges, as means over directions and each element's atoms, are 2.63 for Ca, 7.11 for Ta, 4.48 for P and −2.35 for O. A line's dipole needn't follow from the mean Born charges, since their principal values run from −6.20 to −0.97 for O."]}, "run_times": {"this_property": ["r²SCAN DFPT Γ-point phonons, permittivity and Born charges with their ground state (32 atoms, 30 k-points, further k-points of its own for the field's response): 99 s on 16 vCPUs (Intel Xeon)."]}}